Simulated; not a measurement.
{"formula": "CaY3Ni14", "space_group": "R3m", "property": "magnetic ground state among collinear orders", "method": {"name": "r²SCAN", "program": "dft", "known_error": "On metals of V to Ni other than oxides and halides in our tests, it told rightly whether a magnet has a net moment or is an antiferromagnet in 82 of 96, made strong magnets' net moments 14% too large on average, and gave moments to 13 of 22 that have no magnetic order. Its competing phases and elements may have used any of our builds. Put on one zero, their energies agreed within 0.13 meV per atom in nine of ten, but about one magnetic run in fifty ended in another state."}, "notes": ["The moments are spins alone, and a site's is that within a sphere whose radius is about 0.4 of its atom's shortest bond.", "A label such as Y1 counts that element's sites, in the structure's order.", "Moments that are too large can reverse the polarisation's sign, as they do in iron.", "In our tests r²SCAN made most magnetic metals' net moments too large, a few by over half. A weak moment can be several times too large, and even a large one may not be real."], "caution": "Some of these results are doubtful; see the notes after them.", "structure": {"cell": {"a": 4.894, "c": 35.923}, "sites": [["Ca", "3a", 0, 0, -0.0001], ["Y", "3a", 0, 0, 0.0957], ["Y", "3a", 0, 0, 0.198], ["Y", "3a", 0, 0, 0.2955], ["Ni", "3a", 0, 0, 0.4257], ["Ni", "3a", 0, 0, 0.5352], ["Ni", "3a", 0, 0, 0.6474], ["Ni", "3a", 0, 0, 0.7594], ["Ni", "3a", 0, 0, 0.8689], ["Ni", "9b", 0.1667, 0.8333, 0.3719], ["Ni", "9b", 0.1667, 0.8333, 0.4806], ["Ni", "9b", 0.1665, 0.8335, 0.5895]], "relaxed_in": "r²SCAN", "starting_structure": "a guess, made by putting other elements into another crystal's structure, and relaxing or resizing it with learned potentials"}, "values": {"magnetic_order": "ferromagnetic", "kind_of_order_is_decided_in_this_method": false, "net_moment_μB_per_formula_unit": 3.91, "magnetisation_T": 0.18, "site_moments_μB": {"Ca": -0.04, "Y1": -0.07, "Y2": -0.07, "Y3": -0.07, "Ni1": 0.35, "Ni2": 0.35, "Ni3": 0.23, "Ni4": 0.37, "Ni5": 0.34, "Ni6": 0.36, "Ni7": 0.48, "Ni8": 0.31}, "spin_polarisation_at_fermi_level_percent": -43, "list_of_orders": [{"order": "parallel spins", "energy_meV_per_magnetic_atom": 0}, {"order": "spins opposed in all of the Ni6–Ni8 pairs at 4.39 Å (0.4 μB on only 93% of the Ni)", "energy_meV_per_magnetic_atom": 1.8}, {"order": "no moments", "energy_meV_per_magnetic_atom": 18.5}]}, "ground_state": {"method": "r²SCAN", "program": "dft", "energy_above_hull_meV_per_atom": 2}, "notes_on_the_results": {"notes": ["By their coarse meshes of k-points, the list's energies can be several meV off.", "The polarisation is averaged over about 0.1 eV, and is negative since it favours the minority spin.", "The magnetic order is undecided, since the lowest states are too close to rank with confidence. One of them has opposed spins and no net moment, and the values are for another. DFT often gives a metal weak moments that the real one lacks, so this one's may not be real.", "This is the lowest state found from 14 collinear starts. The list's distances and energies, per magnetic atom, are from rougher runs with fewer k-points, on the structure relaxed from parallel spins. With the full k-points, and relaxed only where that promised a gain, the best other state lies 2.3 meV per magnetic atom higher. The atoms that count as magnetic here are 93% of the Ni."]}}